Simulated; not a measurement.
{"formula": "RhAt3", "space_group": "C2/m", "property": "relaxed structure and formation energy", "method": {"name": "r²SCAN+rVV10", "program": "our DFT code", "known_error": "On layered crystals in our tests, it missed measured formation enthalpies by 0.08 eV per atom and volumes by 1.9% on average."}, "notes": ["A learned potential took the relaxation's first steps, and DFT finished it. No distortion of lower symmetry was looked for, except any that an order of spins or orbitals brings, so the crystal may be unstable against one.", "The values with spin–orbit coupling rest on a further run, with no atom moved. All the others leave it out. In our tests on six compounds, our DFT code and VASP differed by 0.01 eV per atom on average in the coupling's effect on the formation energy. The states at the Fermi level that it has with the coupling are averaged over about 0.1 eV.", "The hull is built from a list of measured and predicted phases of these elements, in the same method. Most of those were relaxed by a learned potential and then loosely by DFT, which in a few left the potential's cell as it was.", "A label such as At1 counts that element's sites, in the structure's order.", "Our list of phases has no other structure of this formula, so none was compared.", "Nearly all the compounds of At from which the hull is built are copies of like elements' compounds, so a missing competing phase is likelier than usual.", "Spin–orbit coupling, left out unless a result names it, is strong in At. In our r²SCAN tests it raised four astatides' formation energies by 0.2 eV per At atom, lowered KAtF₄'s by as much, and narrowed the astatides' gaps by up to 0.9 eV.", "Astatine has no stable isotope, so this crystal is radioactive.", "With spin–orbit coupling a gap in r²SCAN+rVV10 is usually too narrow, so it needn't be nearer the real one than the gap without."], "caution": "Some of these results are doubtful; see the notes after them.", "structure": {"cell": {"a": 6.999, "b": 12.12, "c": 6.967, "beta": 107.72}, "sites": [["Rh", "4g", 0, 0.1666, 0], ["At", "4i", 0.22, 0, 0.2386], ["At", "8j", 0.2536, 0.1759, 0.7652]], "relaxed_in": "r²SCAN+rVV10", "before_relaxation": {"source": "a guess, made by putting other elements into another crystal's structure, with its cell estimated from like compounds, by learned potentials and a fit to DFT's volumes", "space_group": "C2/m", "cell": {"a": 7.124, "b": 12.351, "c": 7.165, "beta": 108.63}, "sites": [["Rh", "4g", 0, 0.1666, 0], ["At", "4i", 0.2203, 0, 0.2348], ["At", "8j", 0.2484, 0.177, 0.7667]]}}, "values": {"formation_energy_eV_per_atom": -0.182, "energy_above_hull_meV_per_atom": 0, "band_gap_eV": 0.72, "gap_is_direct": false, "least_direct_gap_eV": 0.99, "density_g_per_cm3": 8.65, "volume_Å3_per_atom": 35.18, "magnetic_order": "none", "formation_energy_with_spin_orbit_eV_per_atom": -0.122, "band_gap_with_spin_orbit_eV": 0.0, "states_at_fermi_level_with_spin_orbit_per_eV_per_atom": 0.12, "dimensions_of_bonding": 2, "is_polar": false, "nearest_neighbours_Å": {"Rh–At": 2.75}, "neighbours": {"Rh": "6 At (2 at 2.75, 2 at 2.76 and 2 at 2.77 Å) [RhAt₆ octahedron, angles 86 to 93°]", "At1": "2 Rh at 2.77 Å (94° apart)", "At2": "2 Rh at 2.75 and 2.76 Å (94° apart)"}, "lowest_mixture_of_other_formulas": [{"formula": "At", "share_of_atoms": 0.75}, {"formula": "Rh", "share_of_atoms": 0.25}], "energy_above_that_mixture_meV_per_atom": -182}, "notes_on_the_results": {"notes": ["The strongest bonds, judged by their lengths, form layers, and the shortest contact between those is At–At at 4.10 Å.", "The formation energy is relative to fcc Rh and solid At₂ (a calculated form, as the solid has never been made).", "The relaxed crystal is itself among the listed phases, one built by analogy with a form of RhBr₃.", "No moments survive from a start with parallel spins.", "The band gap is indirect, from a point near k = (0.21, 1, −0.18) to a point near k = (0.17, 1, 0.37). The least direct gap lies at a point near k = (0.37, 0.33, 0.04). Here k is in the reciprocal axes of the conventional cell.", "With spin–orbit coupling it has no gap, as the valence and conduction bands overlap by at least 0.06 eV.", "At its size, the gap in r²SCAN+rVV10 is typically 20 to 40% too narrow, by our tests, and can be under half the real one."]}, "run_times": {"relaxation_and_ground_state": ["The learned potential PET-MAD, first guess at the structure, which DFT may not use (8 atoms): 8 s on 4 vCPUs (AMD EPYC).", "Our DFT code, r²SCAN+rVV10 single point, 2 runs (8 atoms): 25 s (36 k-points) and 84 s (32 k-points, spin-polarised) on 4 vCPUs (Intel Xeon).", "Our DFT code, r²SCAN+rVV10 single point (8 atoms, 192 k-points): 8 s on 16 vCPUs (AMD EPYC).", "Our DFT code, r²SCAN+rVV10 relaxation, unconverged (8 atoms, 4×4×4 k-mesh, 31 steps): 2.4 min on 16 vCPUs (AMD EPYC).", "Our DFT code, r²SCAN+rVV10 relaxation, 2 runs (8 atoms): 31 s (80 k-points, 2 steps) and 4.1 min (135 k-points, 11 steps) on 16 vCPUs (Intel Xeon).", "Our DFT code, r²SCAN+rVV10 single point with band energies, 2 runs (8 atoms, 100 k-points): 20 s (bands at 35 k-points) and 38 s (bands at 148 k-points) on 16 vCPUs (Intel Xeon).", "Our DFT code, r²SCAN+rVV10 single point with band energies (8 atoms, 100 k-points, bands at 25 k-points): 59 s on 4 vCPUs (Intel Xeon).", "Our DFT code, r²SCAN+rVV10+SOC single point with band energies (8 atoms, 36 k-points, bands at 14 k-points): 88 s on 16 vCPUs (Intel Xeon).", "Our DFT code, r²SCAN+rVV10+SOC single point with density of states (8 atoms, 80 k-points, 640-point k-mesh for the density of states): 9.4 min on 16 vCPUs (Intel Xeon).", "Together these used 5.2 vCPU-hours."]}}